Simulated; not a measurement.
{"series": "Adsorption of NHx on fluorinated MgO(111), with 13.1 bridging F per nm²", "what_changes": "the number of H", "about": "These values are gathered from the members' own records, and the series may have further members that aren't given here. A pair of members is compared in the methods that have both. The methods disagree on it if two put it in opposite orders, each by more than any stated margin, and it's otherwise too close to tell if one is within that margin. Signs are counted likewise. A percentage is null where the mean size is within the margin. Agreement between methods doesn't show that they're right.", "quantities": [{"quantity": "adsorption energy, in eV", "methods_and_checks": ["Plane-wave PAW DFT, with one adsorbate in a periodic slab's cell. A learned potential proposed the poses, r²SCAN+rVV10 relaxed the best, and the other functionals took its lowest structure, which they relaxed again on metals and left as it was elsewhere, so another form may be lower in them. Each value is for the lowest structure found in which the adsorbate stays whole, counted from the clean slab and the free adsorbate, and is negative for binding. A member that reacted in every start, or in effect in its lowest structure, is missing. Reactions weren't searched for and no barrier was calculated, so a member with no remark on a lower product may be only metastable too. Members can also differ in their cell, as each one's coverage shows, and unlike surfaces in their slab's thickness and in how fully they're ended."], "members": [{"member": "N", "note": "1.1 per nm²; no bond to the surface; its class is unchecked against measurements", "r²SCAN+rVV10": -0.07, "rev-vdW-DF2": -0.06, "RPBE-D3": -0.08, "HSE06-D3": -0.08, "ωB97M-V": -0.06}, {"member": "NH2", "note": "1.1 per nm²; no bond to the surface; its class is unchecked against measurements", "r²SCAN+rVV10": -0.13, "rev-vdW-DF2": -0.1, "RPBE-D3": -0.13, "HSE06-D3": -0.14, "ωB97M-V": -0.11}, {"member": "NH3", "note": "1.1 per nm²; no bond to the surface; its class is unchecked against measurements", "r²SCAN+rVV10": -0.15, "rev-vdW-DF2": -0.1, "RPBE-D3": -0.12, "HSE06-D3": -0.16, "ωB97M-V": -0.15}], "agreement": {"margin": 0.05, "all methods": {"on_each_member's_sign": {"agree": 3, "disagree": 0}, "on_each_pair's_order": {"agree": 0, "disagree": 0, "too_close_to_tell": 3}}, "rev-vdW-DF2 against r²SCAN+rVV10": {"on_each_member's_sign": {"agree": 3, "disagree": 0}, "on_each_pair's_order": {"agree": 0, "disagree": 0, "too_close_to_tell": 3}, "mean_difference": 0.03, "mean_absolute_difference_as_percent_of_the_mean_size": 25.7, "mean_absolute_difference_in_changes_between_members_as_percent_of_their_mean_size": 50.0}, "RPBE-D3 against r²SCAN+rVV10": {"on_each_member's_sign": {"agree": 3, "disagree": 0}, "on_each_pair's_order": {"agree": 0, "disagree": 0, "too_close_to_tell": 3}, "mean_difference": 0.00667, "mean_absolute_difference_as_percent_of_the_mean_size": 11.4, "mean_absolute_difference_in_changes_between_members_as_percent_of_their_mean_size": 50.0}, "HSE06-D3 against r²SCAN+rVV10": {"on_each_member's_sign": {"agree": 3, "disagree": 0}, "on_each_pair's_order": {"agree": 2, "disagree": 0, "too_close_to_tell": 1}, "mean_difference": -0.01, "mean_absolute_difference_as_percent_of_the_mean_size": 8.6, "mean_absolute_difference_in_changes_between_members_as_percent_of_their_mean_size": 0.0}, "ωB97M-V against r²SCAN+rVV10": {"on_each_member's_sign": {"agree": 3, "disagree": 0}, "on_each_pair's_order": {"agree": 1, "disagree": 0, "too_close_to_tell": 2}, "mean_difference": 0.01, "mean_absolute_difference_as_percent_of_the_mean_size": 8.6, "mean_absolute_difference_in_changes_between_members_as_percent_of_their_mean_size": 25.0}}}]}